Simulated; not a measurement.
{"series": "The (100) films of PtAl (B20) with both faces ending in Al and Pt that, as cut, lies 0.92 Å above the next layer, of Al and Pt, with N on the upper face", "what_changes": "the thickness", "about": "These values are gathered from the members' own records, and the series may have further members that aren't given here. A pair of members is compared in the methods that have both. The methods disagree on it if two put it in opposite orders, each by more than any stated margin, and it's otherwise too close to tell if one is within that margin. Signs are counted likewise. A percentage is null where the mean size is within the margin. Agreement between methods doesn't show that they're right.", "quantities": [{"quantity": "the ballistic conductance per area along [010], in 1/(fΩ m²)", "methods_and_checks": ["Plane-wave DFT in VASP, for perfect, free-standing cuts through the crystal, relaxed in r²SCAN, and scaled to each other method's lattice. The cover has one atom in each repeat of the bare film, or 4.2 per nm². It's perfectly ordered, so it changes the bands but scatters nothing. Its atoms lie 4.9 Å apart, in rows that are 4.9 Å apart and run at 0° to [010] and 90° to [001]. PBEsol+SOC has spin–orbit coupling. Sizes are nominal. The ballistic conductance counts the open channels at 300 K, and isn't a resistivity. It hasn't been checked against measurements."], "members": [{"member": "0.73 nm, of Al6Pt6N", "note": "In r²SCAN the cover is unstable to its molecules at this coverage.", "r²SCAN": 0.316, "PBEsol": 0.317, "RPBE": 0.303, "PBEsol+SOC": 0.315}, {"member": "1.22 nm, of Al10Pt10N", "note": "In r²SCAN the cover is unstable to its molecules at this coverage.", "r²SCAN": 0.236, "PBEsol": 0.24, "RPBE": 0.239, "PBEsol+SOC": 0.235}], "agreement": {"margin": 0.006, "all methods": {"on_each_member's_sign": {"agree": 2, "disagree": 0}, "on_each_pair's_order": {"agree": 1, "disagree": 0}}, "PBEsol against r²SCAN": {"on_each_member's_sign": {"agree": 2, "disagree": 0}, "on_each_pair's_order": {"agree": 1, "disagree": 0}, "mean_difference": 0.0025, "mean_absolute_difference_as_percent_of_the_mean_size": 0.9, "mean_absolute_difference_in_changes_between_members_as_percent_of_their_mean_size": 3.8}, "RPBE against r²SCAN": {"on_each_member's_sign": {"agree": 2, "disagree": 0}, "on_each_pair's_order": {"agree": 1, "disagree": 0}, "mean_difference": -0.005, "mean_absolute_difference_as_percent_of_the_mean_size": 2.9, "mean_absolute_difference_in_changes_between_members_as_percent_of_their_mean_size": 20.0}, "PBEsol+SOC against r²SCAN": {"on_each_member's_sign": {"agree": 2, "disagree": 0}, "on_each_pair's_order": {"agree": 1, "disagree": 0}, "mean_difference": -0.001, "mean_absolute_difference_as_percent_of_the_mean_size": 0.4, "mean_absolute_difference_in_changes_between_members_as_percent_of_their_mean_size": 0.0}}}, {"quantity": "the ballistic conductance per area along [001], in 1/(fΩ m²)", "methods_and_checks": ["Plane-wave DFT in VASP, for perfect, free-standing cuts through the crystal, relaxed in r²SCAN, and scaled to each other method's lattice. The cover has one atom in each repeat of the bare film, or 4.2 per nm². It's perfectly ordered, so it changes the bands but scatters nothing. Its atoms lie 4.9 Å apart, in rows that are 4.9 Å apart and run at 0° to [010] and 90° to [001]. PBEsol+SOC has spin–orbit coupling. Sizes are nominal. The ballistic conductance counts the open channels at 300 K, and isn't a resistivity. It hasn't been checked against measurements."], "members": [{"member": "0.73 nm, of Al6Pt6N", "note": "In r²SCAN the cover is unstable to its molecules at this coverage.", "r²SCAN": 0.37, "PBEsol": 0.369, "RPBE": 0.358, "PBEsol+SOC": 0.34}, {"member": "1.22 nm, of Al10Pt10N", "note": "In r²SCAN the cover is unstable to its molecules at this coverage.", "r²SCAN": 0.217, "PBEsol": 0.219, "RPBE": 0.217, "PBEsol+SOC": 0.211}], "agreement": {"margin": 0.006, "all methods": {"on_each_member's_sign": {"agree": 2, "disagree": 0}, "on_each_pair's_order": {"agree": 1, "disagree": 0}}, "PBEsol against r²SCAN": {"on_each_member's_sign": {"agree": 2, "disagree": 0}, "on_each_pair's_order": {"agree": 1, "disagree": 0}, "mean_difference": 0.0005, "mean_absolute_difference_as_percent_of_the_mean_size": 0.5, "mean_absolute_difference_in_changes_between_members_as_percent_of_their_mean_size": 2.0}, "RPBE against r²SCAN": {"on_each_member's_sign": {"agree": 2, "disagree": 0}, "on_each_pair's_order": {"agree": 1, "disagree": 0}, "mean_difference": -0.006, "mean_absolute_difference_as_percent_of_the_mean_size": 2.0, "mean_absolute_difference_in_changes_between_members_as_percent_of_their_mean_size": 7.8}, "PBEsol+SOC against r²SCAN": {"on_each_member's_sign": {"agree": 2, "disagree": 0}, "on_each_pair's_order": {"agree": 1, "disagree": 0}, "mean_difference": -0.018, "mean_absolute_difference_as_percent_of_the_mean_size": 6.1, "mean_absolute_difference_in_changes_between_members_as_percent_of_their_mean_size": 15.7}}}, {"quantity": "the adsorption energy over half a molecule, in eV", "methods_and_checks": ["Plane-wave DFT in VASP, for perfect, free-standing cuts through the crystal, relaxed in r²SCAN, and scaled to each other method's lattice. The cover has one atom in each repeat of the bare film, or 4.2 per nm². It's perfectly ordered, so it changes the bands but scatters nothing. Its atoms lie 4.9 Å apart, in rows that are 4.9 Å apart and run at 0° to [010] and 90° to [001]. PBEsol+SOC has spin–orbit coupling. Sizes are nominal. The ballistic conductance counts the open channels at 300 K, and isn't a resistivity. It hasn't been checked against measurements."], "members": [{"member": "0.73 nm, of Al6Pt6N", "note": "In r²SCAN the cover is unstable to its molecules at this coverage.", "r²SCAN": 0.67, "PBEsol": 0.64, "RPBE": 0.95}, {"member": "1.22 nm, of Al10Pt10N", "note": "In r²SCAN the cover is unstable to its molecules at this coverage.", "r²SCAN": 0.73, "PBEsol": 0.68, "RPBE": 1.0}], "agreement": {"margin": 0.03, "all methods": {"on_each_member's_sign": {"agree": 2, "disagree": 0}, "on_each_pair's_order": {"agree": 1, "disagree": 0}}, "PBEsol against r²SCAN": {"on_each_member's_sign": {"agree": 2, "disagree": 0}, "on_each_pair's_order": {"agree": 1, "disagree": 0}, "mean_difference": -0.04, "mean_absolute_difference_as_percent_of_the_mean_size": 5.7, "mean_absolute_difference_in_changes_between_members_as_percent_of_their_mean_size": 33.3}, "RPBE against r²SCAN": {"on_each_member's_sign": {"agree": 2, "disagree": 0}, "on_each_pair's_order": {"agree": 1, "disagree": 0}, "mean_difference": 0.275, "mean_absolute_difference_as_percent_of_the_mean_size": 39.3, "mean_absolute_difference_in_changes_between_members_as_percent_of_their_mean_size": 16.7}}}]}